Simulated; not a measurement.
{"series": "Cu clusters on bare GaN(10-10)", "what_changes": "the number of atoms", "about": "These values are gathered from the members' own records, and the series may have further members that aren't given here. A pair of members is compared in the methods that have both. The methods disagree on it if two put it in opposite orders, each by more than any stated margin, and it's otherwise too close to tell if one is within that margin. Signs are counted likewise. A percentage is null where the mean size is within the margin. Agreement between methods doesn't show that they're right.", "quantities": [{"quantity": "binding of the last atom, against a lone adatom, in eV", "methods_and_checks": ["Slab DFT in our DFT code, on the lowest flat and heaped clusters that a search with learned potentials and DFT found. Each semilocal method relaxed those, and any hybrid's or VASP's values are single points. A positive binding is a gain. One that breaks or much stretches a bond of the slab counts as reacted, and is used only where no other was found, or where most clusters react. A cluster is heaped if an atom sits on top of others, or stands over 1.2 Å above one and clearly further from the slab, so an upright one counts. Any other is called flat, and can be tilted, puckered or even three-dimensional. Either may be a saddle. This method missed our own marks against measurements. In r²SCAN+rVV10, dimers' binding on metals had a median error of 47% (0.09 eV; always guessing the measured median gives 34%), too strong in 6 of 14, with the right sign in 10 of 11 changes over 0.1 eV. Lone atoms' binding, nearly all on metals, had a median error of 26% (0.53 eV; always guessing the measured median gives 15%), too strong in 21 of 26, with the right sign in 48 of 62 changes over 0.1 eV. Whether the flat cluster of six is the lower gave the observed wetting in 50 of 59 pairs, and wrongly said 'wets' in 9 and 'does not wet' in 0, while guessing that metals alone are wetted gets 50. No nitride, silica or passivated face was among these. The search can miss a form's lowest cluster, and the slab, its mesh or a sheet's cell can be too small. A search of twice the effort from another seed, on 25 random pairs whose surface mostly stays intact, ended over 0.1 eV lower for 8 of 129 structures and as much higher for 1 (by at most 1.2 eV, or 11% of that one's binding against free atoms). It found 6 forms that the first hadn't, and missed 3. With a denser mesh (and a metal one layer thicker) or a wider sheet, the binding per atom of 12 clusters of four against free atoms moved by at most 0.09 eV (2%). Heaped less flat moved by at most 0.11 eV (10% of its mean size), but for one case whose new search missed the lowest heap, by 2.0 eV."], "members": [{"member": "2 atoms", "note": "Its flat form's atoms differ in height by 1.0 Å, so that form isn't a level layer.", "r²SCAN+rVV10": 0.68, "PBEsol": 0.86, "rev-vdW-DF2": 0.79, "HSE06+D3(BJ)": 0.84}, {"member": "3 atoms", "r²SCAN+rVV10": 0.99, "PBEsol": 1.08, "rev-vdW-DF2": 0.79}, {"member": "4 atoms", "note": "Its flat form's atoms differ in height by 0.9 Å, so that form isn't a level layer.", "r²SCAN+rVV10": 0.71, "PBEsol": 0.82, "rev-vdW-DF2": 0.67}, {"member": "5 atoms", "r²SCAN+rVV10": 1.01, "PBEsol": 1.12, "rev-vdW-DF2": 0.96}, {"member": "6 atoms", "r²SCAN+rVV10": 1.1, "PBEsol": 1.21, "rev-vdW-DF2": 0.99}], "agreement": {"margin": 0.05, "all methods": {"on_each_member's_sign": {"agree": 5, "disagree": 0}, "on_each_pair's_order": {"agree": 6, "disagree": 0, "too_close_to_tell": 4}}, "PBEsol against r²SCAN+rVV10": {"on_each_member's_sign": {"agree": 5, "disagree": 0}, "on_each_pair's_order": {"agree": 8, "disagree": 0, "too_close_to_tell": 2}, "mean_difference": 0.12, "mean_absolute_difference_as_percent_of_the_mean_size": 13.4, "mean_absolute_difference_in_changes_between_members_as_percent_of_their_mean_size": 15.8}, "rev-vdW-DF2 against r²SCAN+rVV10": {"on_each_member's_sign": {"agree": 5, "disagree": 0}, "on_each_pair's_order": {"agree": 6, "disagree": 0, "too_close_to_tell": 4}, "mean_difference": -0.058, "mean_absolute_difference_as_percent_of_the_mean_size": 11.4, "mean_absolute_difference_in_changes_between_members_as_percent_of_their_mean_size": 60.5}}}, {"quantity": "energy per atom over the bulk metal, in eV", "methods_and_checks": ["Slab DFT in our DFT code, on the lowest flat and heaped clusters that a search with learned potentials and DFT found. Each semilocal method relaxed those, and any hybrid's or VASP's values are single points. A positive binding is a gain. One that breaks or much stretches a bond of the slab counts as reacted, and is used only where no other was found, or where most clusters react. A cluster is heaped if an atom sits on top of others, or stands over 1.2 Å above one and clearly further from the slab, so an upright one counts. Any other is called flat, and can be tilted, puckered or even three-dimensional. Either may be a saddle. This method missed our own marks against measurements. In r²SCAN+rVV10, dimers' binding on metals had a median error of 47% (0.09 eV; always guessing the measured median gives 34%), too strong in 6 of 14, with the right sign in 10 of 11 changes over 0.1 eV. Lone atoms' binding, nearly all on metals, had a median error of 26% (0.53 eV; always guessing the measured median gives 15%), too strong in 21 of 26, with the right sign in 48 of 62 changes over 0.1 eV. Whether the flat cluster of six is the lower gave the observed wetting in 50 of 59 pairs, and wrongly said 'wets' in 9 and 'does not wet' in 0, while guessing that metals alone are wetted gets 50. No nitride, silica or passivated face was among these. The search can miss a form's lowest cluster, and the slab, its mesh or a sheet's cell can be too small. A search of twice the effort from another seed, on 25 random pairs whose surface mostly stays intact, ended over 0.1 eV lower for 8 of 129 structures and as much higher for 1 (by at most 1.2 eV, or 11% of that one's binding against free atoms). It found 6 forms that the first hadn't, and missed 3. With a denser mesh (and a metal one layer thicker) or a wider sheet, the binding per atom of 12 clusters of four against free atoms moved by at most 0.09 eV (2%). Heaped less flat moved by at most 0.11 eV (10% of its mean size), but for one case whose new search missed the lowest heap, by 2.0 eV."], "members": [{"member": "2 atoms", "note": "Its flat form's atoms differ in height by 1.0 Å, so that form isn't a level layer.", "r²SCAN+rVV10": 1.26, "PBEsol": 1.26, "rev-vdW-DF2": 1.01}, {"member": "3 atoms", "r²SCAN+rVV10": 1.04, "PBEsol": 1.04, "rev-vdW-DF2": 0.88}, {"member": "4 atoms", "note": "Its flat form's atoms differ in height by 0.9 Å, so that form isn't a level layer.", "r²SCAN+rVV10": 1.0, "PBEsol": 1.0, "rev-vdW-DF2": 0.84}, {"member": "5 atoms", "r²SCAN+rVV10": 0.92, "PBEsol": 0.91, "rev-vdW-DF2": 0.76}, {"member": "6 atoms", "r²SCAN+rVV10": 0.85, "PBEsol": 0.84, "rev-vdW-DF2": 0.7}], "agreement": {"margin": 0.04, "all methods": {"on_each_member's_sign": {"agree": 5, "disagree": 0}, "on_each_pair's_order": {"agree": 9, "disagree": 0, "too_close_to_tell": 1}}, "PBEsol against r²SCAN+rVV10": {"on_each_member's_sign": {"agree": 5, "disagree": 0}, "on_each_pair's_order": {"agree": 9, "disagree": 0, "too_close_to_tell": 1}, "mean_difference": -0.004, "mean_absolute_difference_as_percent_of_the_mean_size": 0.4, "mean_absolute_difference_in_changes_between_members_as_percent_of_their_mean_size": 3.2}, "rev-vdW-DF2 against r²SCAN+rVV10": {"on_each_member's_sign": {"agree": 5, "disagree": 0}, "on_each_pair's_order": {"agree": 9, "disagree": 0, "too_close_to_tell": 1}, "mean_difference": -0.176, "mean_absolute_difference_as_percent_of_the_mean_size": 17.4, "mean_absolute_difference_in_changes_between_members_as_percent_of_their_mean_size": 21.3}}}, {"quantity": "heaped less flat, for the whole cluster (positive if flat is lower), in eV", "methods_and_checks": ["Slab DFT in our DFT code, on the lowest flat and heaped clusters that a search with learned potentials and DFT found. Each semilocal method relaxed those, and any hybrid's or VASP's values are single points. A positive binding is a gain. One that breaks or much stretches a bond of the slab counts as reacted, and is used only where no other was found, or where most clusters react. A cluster is heaped if an atom sits on top of others, or stands over 1.2 Å above one and clearly further from the slab, so an upright one counts. Any other is called flat, and can be tilted, puckered or even three-dimensional. Either may be a saddle. This method missed our own marks against measurements. In r²SCAN+rVV10, dimers' binding on metals had a median error of 47% (0.09 eV; always guessing the measured median gives 34%), too strong in 6 of 14, with the right sign in 10 of 11 changes over 0.1 eV. Lone atoms' binding, nearly all on metals, had a median error of 26% (0.53 eV; always guessing the measured median gives 15%), too strong in 21 of 26, with the right sign in 48 of 62 changes over 0.1 eV. Whether the flat cluster of six is the lower gave the observed wetting in 50 of 59 pairs, and wrongly said 'wets' in 9 and 'does not wet' in 0, while guessing that metals alone are wetted gets 50. No nitride, silica or passivated face was among these. The search can miss a form's lowest cluster, and the slab, its mesh or a sheet's cell can be too small. A search of twice the effort from another seed, on 25 random pairs whose surface mostly stays intact, ended over 0.1 eV lower for 8 of 129 structures and as much higher for 1 (by at most 1.2 eV, or 11% of that one's binding against free atoms). It found 6 forms that the first hadn't, and missed 3. With a denser mesh (and a metal one layer thicker) or a wider sheet, the binding per atom of 12 clusters of four against free atoms moved by at most 0.09 eV (2%). Heaped less flat moved by at most 0.11 eV (10% of its mean size), but for one case whose new search missed the lowest heap, by 2.0 eV."], "members": [{"member": "3 atoms", "r²SCAN+rVV10": 1.1, "PBEsol": 0.99, "rev-vdW-DF2": 0.84}, {"member": "4 atoms", "note": "Its flat form's atoms differ in height by 0.9 Å, so that form isn't a level layer.", "r²SCAN+rVV10": 0.64, "PBEsol": 0.56, "rev-vdW-DF2": 0.4, "HSE06+D3(BJ)": 0.56}, {"member": "5 atoms", "r²SCAN+rVV10": 0.32, "PBEsol": 0.33, "rev-vdW-DF2": 0.17}, {"member": "6 atoms", "r²SCAN+rVV10": 0.07, "PBEsol": 0.02, "rev-vdW-DF2": 0.01, "HSE06+D3(BJ)": -0.12}], "agreement": {"margin": 0.05, "all methods": {"on_each_member's_sign": {"agree": 3, "disagree": 1}, "on_each_pair's_order": {"agree": 6, "disagree": 0}}, "PBEsol against r²SCAN+rVV10": {"on_each_member's_sign": {"agree": 3, "disagree": 0, "too_close_to_tell": 1}, "on_each_pair's_order": {"agree": 6, "disagree": 0}, "mean_difference": -0.0575, "mean_absolute_difference_as_percent_of_the_mean_size": 11.7, "mean_absolute_difference_in_changes_between_members_as_percent_of_their_mean_size": 11.4}, "rev-vdW-DF2 against r²SCAN+rVV10": {"on_each_member's_sign": {"agree": 3, "disagree": 0, "too_close_to_tell": 1}, "on_each_pair's_order": {"agree": 6, "disagree": 0}, "mean_difference": -0.178, "mean_absolute_difference_as_percent_of_the_mean_size": 33.3, "mean_absolute_difference_in_changes_between_members_as_percent_of_their_mean_size": 20.2}, "HSE06+D3(BJ) against r²SCAN+rVV10": {"on_each_member's_sign": {"agree": 1, "disagree": 1}, "on_each_pair's_order": {"agree": 1, "disagree": 0}, "mean_difference": -0.135, "mean_absolute_difference_as_percent_of_the_mean_size": 38.0, "mean_absolute_difference_in_changes_between_members_as_percent_of_their_mean_size": 19.3}}}]}